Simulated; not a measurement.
{"series": "Ordered monolayers: R = undec-10-enyl; bare Cu(111); 4.55 molecules per nm²", "what_changes": "the head", "about": "These values are gathered from the members' own records, and the series may have further members that aren't given here. A pair of members is compared in the methods that have both. The methods disagree on it if two put it in opposite orders, each by more than any stated margin, and it's otherwise too close to tell if one is within that margin. Signs are counted likewise. A percentage is null where the mean size is within the margin. Agreement between methods doesn't show that they're right.", "quantities": [{"quantity": "the energy of the equation, per molecule, in eV", "methods_and_checks": ["Plane-wave PAW DFT in VASP 6.6.1, at 0 K with no vibrations. rev-vdW-DF2 relaxed the structures, and r²SCAN+rVV10, optB88-vdW and BEEF-vdW are single points on those. These calculations missed our marks against measured monolayers, as their changes of work function are off by 69 to 87%, mostly too negative, and their energies are unchecked. A second, harder search of 55 random layers found a packing over 0.1 eV lower for 3 of them, by up to 0.3 eV (16%). It moved their changes of work function, which depend strongly on the packing, by about 0.14 eV (12%) on average, and by up to 1.6 eV."], "members": [{"member": "R–COOH → RCOO* + ½ H₂", "rev-vdW-DF2": -1.41, "r²SCAN+rVV10": -1.63, "optB88-vdW": -1.89, "BEEF-vdW": -1.1}, {"member": "R–PO(OH)₂ → RPO₃H* + ½ H₂", "rev-vdW-DF2": -2.12, "r²SCAN+rVV10": -2.43, "optB88-vdW": -2.63, "BEEF-vdW": -1.42}, {"member": "R–SH → RS* + ½ H₂", "rev-vdW-DF2": -1.93, "r²SCAN+rVV10": -2.14, "optB88-vdW": -2.28, "BEEF-vdW": -1.38}], "agreement": {"margin": 0.1, "all methods": {"on_each_member's_sign": {"agree": 3, "disagree": 0}, "on_each_pair's_order": {"agree": 2, "disagree": 0, "too_close_to_tell": 1}}, "r²SCAN+rVV10 against rev-vdW-DF2": {"on_each_member's_sign": {"agree": 3, "disagree": 0}, "on_each_pair's_order": {"agree": 3, "disagree": 0}, "mean_difference": -0.247, "mean_absolute_difference_as_percent_of_the_mean_size": 13.6, "mean_absolute_difference_in_changes_between_members_as_percent_of_their_mean_size": 14.1}, "optB88-vdW against rev-vdW-DF2": {"on_each_member's_sign": {"agree": 3, "disagree": 0}, "on_each_pair's_order": {"agree": 3, "disagree": 0}, "mean_difference": -0.447, "mean_absolute_difference_as_percent_of_the_mean_size": 24.5, "mean_absolute_difference_in_changes_between_members_as_percent_of_their_mean_size": 22.5}, "BEEF-vdW against rev-vdW-DF2": {"on_each_member's_sign": {"agree": 3, "disagree": 0}, "on_each_pair's_order": {"agree": 2, "disagree": 0, "too_close_to_tell": 1}, "mean_difference": 0.52, "mean_absolute_difference_as_percent_of_the_mean_size": 28.6, "mean_absolute_difference_in_changes_between_members_as_percent_of_their_mean_size": 54.9}}}, {"quantity": "the change of work function, in eV", "methods_and_checks": ["Plane-wave PAW DFT in VASP 6.6.1, at 0 K with no vibrations. rev-vdW-DF2 relaxed the structures, and r²SCAN+rVV10, optB88-vdW and BEEF-vdW are single points on those. These calculations missed our marks against measured monolayers, as their changes of work function are off by 69 to 87%, mostly too negative, and their energies are unchecked. A second, harder search of 55 random layers found a packing over 0.1 eV lower for 3 of them, by up to 0.3 eV (16%). It moved their changes of work function, which depend strongly on the packing, by about 0.14 eV (12%) on average, and by up to 1.6 eV."], "members": [{"member": "R–COOH → RCOO* + ½ H₂", "rev-vdW-DF2": -0.72, "r²SCAN+rVV10": -0.76, "optB88-vdW": -0.64, "BEEF-vdW": -0.53}, {"member": "R–PO(OH)₂ → RPO₃H* + ½ H₂", "rev-vdW-DF2": -0.68, "r²SCAN+rVV10": -0.72, "optB88-vdW": -0.62, "BEEF-vdW": -0.51}, {"member": "R–SH → RS* + ½ H₂", "rev-vdW-DF2": -0.78, "r²SCAN+rVV10": -0.78, "optB88-vdW": -0.73, "BEEF-vdW": -0.61}], "agreement": {"margin": 0.3, "all methods": {"on_each_member's_sign": {"agree": 3, "disagree": 0}, "on_each_pair's_order": {"agree": 0, "disagree": 0, "too_close_to_tell": 3}}, "r²SCAN+rVV10 against rev-vdW-DF2": {"on_each_member's_sign": {"agree": 3, "disagree": 0}, "on_each_pair's_order": {"agree": 0, "disagree": 0, "too_close_to_tell": 3}, "mean_difference": -0.0267, "mean_absolute_difference_as_percent_of_the_mean_size": 3.7, "mean_absolute_difference_in_changes_between_members_as_percent_of_their_mean_size": null}, "optB88-vdW against rev-vdW-DF2": {"on_each_member's_sign": {"agree": 3, "disagree": 0}, "on_each_pair's_order": {"agree": 0, "disagree": 0, "too_close_to_tell": 3}, "mean_difference": 0.0633, "mean_absolute_difference_as_percent_of_the_mean_size": 8.7, "mean_absolute_difference_in_changes_between_members_as_percent_of_their_mean_size": null}, "BEEF-vdW against rev-vdW-DF2": {"on_each_member's_sign": {"agree": 3, "disagree": 0}, "on_each_pair's_order": {"agree": 0, "disagree": 0, "too_close_to_tell": 3}, "mean_difference": 0.177, "mean_absolute_difference_as_percent_of_the_mean_size": 24.3, "mean_absolute_difference_in_changes_between_members_as_percent_of_their_mean_size": null}}}]}